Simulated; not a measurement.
{"formula": "La2MgZn16", "space_group": "R3m", "property": "Bader charges", "method": {"name": "r²SCAN, with Bader's analysis of the density", "program": "our DFT code", "known_error": "In our tests on over 100 crystals, our DFT code's and VASP's mean charges of an element differed by 0.01 e in the median, and by about 0.3 e at most, in perchlorates, where our DFT code's match a calculation with all the electrons."}, "notes": ["Sites are numbered by element in the order of the structure's list, and are given only where an element's atoms differ by 0.05 e or more.", "A Bader charge is not an oxidation state: in a salt it's usually smaller, and in an alloy it also counts how the atoms share the space.", "Our own script averages the atoms' charges, and gives any maximum of the density on a bond between two like atoms of a non-metal or metalloid to those atoms.", "Electrons between the atoms, as in an electride, count as an atom's unless the density has a maximum there."], "structure": {"cell": {"a": 9.062, "c": 13.279}, "sites": [["La", "3a", 0, 0, 0], ["La", "3a", 0, 0, 0.3215], ["Mg", "3a", 0, 0, 0.567], ["Zn", "3a", 0, 0, 0.768], ["Zn", "9b", 0.1638, 0.8362, 0.1486], ["Zn", "9b", 0.1683, 0.8317, 0.4942], ["Zn", "9b", 0.1697, 0.8303, 0.839], ["Zn", "18c", 0.0431, 0.3765, 0.3279]], "relaxed_in": "r²SCAN", "starting_structure": "a guess, made by putting other elements into another crystal's structure, and relaxing or resizing it with learned potentials"}, "values": {"mean_charges_e": {"La": 1.37, "Mg": 1.53, "Zn": -0.27}, "charges_of_unlike_sites_e": {"Zn1": -0.33, "Zn2": -0.34, "Zn3": -0.28, "Zn4": -0.2, "Zn5": -0.25}, "mean_basin_volumes_Å3": {"La": 22.5, "Mg": 6.0, "Zn": 16.5}}, "ground_state": {"method": "r²SCAN", "program": "our DFT code", "energy_above_hull_meV_per_atom": 0, "magnetic_order": "none"}, "run_times": {"this_property": ["Our DFT code, r²SCAN single point with Bader charges (19 atoms, 400 k-points): 43 s on 16 vCPUs (Intel Xeon)."]}}